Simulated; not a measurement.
{"formula": "Sr2GeSb2", "space_group": "P2_1/c", "property": "Bader charges", "method": {"name": "r²SCAN+rVV10, with Bader's analysis of the density", "program": "our DFT code", "known_error": "In our tests on over 100 crystals, our DFT code's and VASP's mean charges of an element differed by 0.01 e in the median, and by about 0.3 e at most, in perchlorates, where our DFT code's match a calculation with all the electrons."}, "notes": ["Sites are numbered by element in the order of the structure's list, and are given only where an element's atoms differ by 0.05 e or more.", "A Bader charge is not an oxidation state: in a salt it's usually smaller, and in an alloy it also counts how the atoms share the space.", "Our own script averages the atoms' charges, and gives any maximum of the density on a bond between two like atoms of a non-metal or metalloid to those atoms.", "The values leave out spin–orbit coupling."], "caution": "The crystal's structure or ground state is in some doubt; see the notes after the results.", "structure": {"cell": {"a": 8.881, "b": 9.68, "c": 7.779, "beta": 105.75}, "sites": [["Sr", "4e", -0.0115, 0.1348, 0.2439], ["Sr", "4e", 0.4838, 0.6622, 0.1116], ["Ge", "4e", 0.3661, 0.0411, 0.9813], ["Sb", "4e", 0.2356, 0.6045, 0.6838], ["Sb", "4e", 0.243, 0.1142, 0.6519]], "relaxed_in": "r²SCAN+rVV10", "starting_structure": "a guess, made by putting other elements into a known structure and scaling its cell"}, "values": {"mean_charges_e": {"Sr": 1.4, "Ge": -0.33, "Sb": -1.24}, "charges_of_unlike_sites_e": {"Sb1": -1.28, "Sb2": -1.2}, "mean_basin_volumes_Å3": {"Sr": 21.0, "Ge": 25.5, "Sb": 46.7}}, "ground_state": {"method": "r²SCAN+rVV10", "program": "our DFT code", "energy_above_hull_meV_per_atom": 36, "magnetic_order": "none"}, "notes_on_the_results": {"notes": ["The remaining notes are on the crystal's structure and ground state.", "In r²SCAN+rVV10, a gap as narrow as this crystal's is often half the real one, or less."]}, "run_times": {"this_property": ["Our DFT code, r²SCAN+rVV10 single point with Bader charges (20 atoms, 72 k-points): 33 s on 16 vCPUs (AMD EPYC)."]}}